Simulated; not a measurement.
{"material": "Pnnm PtO₂(110) on P6₃/mmc MoS₂(0001)", "family": "junctions of semiconductors and insulators", "design": {"substrate": "MoS2", "film": "PtO2", "fit": 1}, "method": "One abrupt interface between two stoichiometric slabs in vacuum, at 0 K, with the film strained to the substrate. Indices are on the axes of each space group's standard setting. Each crystal was relaxed beforehand in r²SCAN+rVV10 in VASP. The learned potential PET-MAD ranked its faces and endings, and with D3 chose the arrangement, and but for magnetic metals and some other magnets set the film's thinning and inner displacements and each slab's far face, which DFT holds as they are. r²SCAN+rVV10 in our DFT code (PAW, 480 eV, dipole correction) relaxed up to 6 Å on each side of the interface, and the same atoms of each slab alone, for up to three pairs of endings. The values are those of the pair with the highest work of separation less the cost of its two cuts, which is the potential's less what the bare slabs gain in DFT. Band edges are those of the unstrained bulk crystals in HSE06, plus any spin–orbit shift from r²SCAN in VASP, lined up by the atoms' potentials in each slab's middle, and followed to the interface along any field there.", "check_against_measurements": {"summary": "The valence offsets were compared with published measurements on 103 pairs, whatever face was measured, and the conduction offsets on 40, many of them derived from measured gaps. They were 0.91 and 0.93 eV off (root mean square). Half of the valence offsets were within 0.38 eV, but 19 missed by over 1 eV, and the worst by 3.9 eV. Sorted afterwards, those with a face that is said to be made neutral by a partly filled plane, or with a warning of a field, did no better than predicting no change, and those with a gap of over 6 eV were about 1.2 eV off. The work and the dipole are unchecked. About a fifth of the library was added after this comparison: most of its magnets, ordered alloys and semimetals, every crystal of over 24 atoms, and those with Pr, Nd or a noble gas.", "properties": {"valence offset": {"bar": "missed, with a mean error in a change of 0.92 eV, against a bar of 0.35 and 1.76 for predicting no change", "least_change_taken_as_resolved": "0.95 eV"}, "conduction offset": {"bar": "missed, with a mean error in a change of 0.70 eV, against a bar of 0.35 and 1.42 for predicting no change", "least_change_taken_as_resolved": "0.95 eV"}}}, "warnings": ["Nothing tests how far the two crystals would react in time, or whether this interface could be grown. Other faces, endings or oxygen contents can give very different values."], "caution": "Some of these results are doubtful; see the notes after them.", "substrate": {"formula": "MoS2", "space_group": "P6_3/mmc", "lattice_lengths_A": [3.175, 3.175, 12.402], "face": "(0001)", "cells_in_the_ending": 1, "outer_planes_before_relaxing": "S, Mo at 1.6 Å", "on_the_relaxed_bare_face": "each element's outermost atom lies at a depth of 0.0 Å for S and 1.6 Å for Mo", "hse06_gap_eV": 1.45, "r2scan_rvv10_gap_without_spin_orbit_coupling_eV": 1.01, "spin_orbit_coupling_included": true, "bare_ionisation_energy_eV": 5.73, "bare_electron_affinity_eV": 4.29}, "film": {"formula": "PtO2", "space_group": "Pnnm", "lattice_lengths_A": [4.501, 4.525, 3.154], "face": "(110)", "cells_in_the_ending": 1, "outer_planes_before_relaxing": "O, O at 0.9 Å, Pt₂ at 1.2 Å, O at 1.5 Å", "on_the_relaxed_bare_face": "each element's outermost atom lies at a depth of 0.0 Å for O and 1.2 Å for Pt", "note": "The lattice lengths are the unstrained crystal's, and the bare levels the strained film's.", "hse06_gap_eV": 2.11, "r2scan_rvv10_gap_without_spin_orbit_coupling_eV": 0.87, "spin_orbit_coupling_included": true, "bare_ionisation_energy_eV": 8.37, "bare_electron_affinity_eV": 6.25}, "fit": "3 cells of PtO₂(110) on 7 of MoS₂(0001), with [001] along [11-20], in 61.1 Å² and 210 atoms; the film is strained by +4.8% and −3.5% in the plane and +0.1% along its normal", "values": {"valence_offset_eV": -1.02, "conduction_offset_eV": -0.35, "work_of_separation_J_per_m2": 0.5, "shortest_distance_across_A": 2.59, "interface_dipole_eV": 1.62, "alignment": "staggered (type II), with the lower conduction edge in PtO₂ and the higher valence edge in MoS₂"}, "standard_errors": {}, "definitions": {"valence_offset_eV": "The film's valence edge less the substrate's.", "conduction_offset_eV": "The film's conduction edge less the substrate's.", "work_of_separation_J_per_m2": "The energy to part the interface into two relaxed slabs, with the film still strained.", "shortest_distance_across_A": "The shortest distance between an atom of the substrate and one of the film.", "interface_dipole_eV": "How far joining raises the film's levels against the substrate's, from where a common vacuum level puts them."}, "search": ["the learned potential PET-MAD, with D3's dispersion, relaxed 32 placings, and has a work of separation of 0.59 J/m² for this one", "MoS₂ ends, before relaxing and in one cell of its face, in S, Mo at 1.6 Å", "PtO₂ ends, before relaxing and in one cell of its face, in O, O at 0.9 Å, Pt₂ at 1.2 Å, O at 1.5 Å"], "other_endings": [], "bonding": "shortest distance across 2.59 Å (O–S, the film's atom first); contacts within 1.17 times their covalent radii and 0.7 Å of both atoms' shortest: none", "structure": {"cell_A": [[3.175, 0.0, 0.0], [-1.587, 19.246, 0.0], [0.0, 0.0, 60.48]], "symbols": "S Mo S S Mo S S Mo S S Mo S S Mo S S Mo S S Mo S S Mo S S Mo S S Mo S S Mo S S Mo S S Mo S S Mo S S Mo S S Mo S S Mo S S Mo S S Mo S S Mo S S Mo S S Mo S S Mo S S Mo S S Mo S S Mo S S Mo S S Mo S O O Pt Pt O O O O Pt Pt O O O O Pt Pt O O O O Pt Pt O O O O Pt Pt O O O O Pt Pt O O O O Pt Pt O O O O Pt Pt O O O O Pt Pt O O O O Pt Pt O O O O Pt Pt O O O O Pt Pt O O O O Pt Pt O O O O Pt Pt O O O O Pt Pt O O O O Pt Pt O O O O Pt Pt O O O O Pt Pt O O O O Pt Pt O O O O Pt Pt O O O O Pt Pt O O", "substrate_atoms": 84, "positions_from_the_learned_potential_A": [[1.59, 0.92, 7.6], [-0.0, 1.83, 9.16], [1.59, 0.92, 10.71], [-0.0, 1.83, 13.76], [1.59, 0.92, 15.32], [-0.0, 1.83, 16.87], [1.59, 0.92, 19.96], [-0.0, 1.83, 21.52], [1.59, 0.92, 23.08], [0.02, 1.83, 26.1], [1.61, 0.9, 27.64], [0.03, 1.77, 29.23], [-0.0, 3.67, 7.6], [1.59, 4.58, 9.16], [-0.0, 3.67, 10.71], [1.59, 4.58, 13.76], [-0.0, 3.67, 15.32], [1.59, 4.58, 16.87], [-0.0, 3.67, 19.96], [1.59, 4.58, 21.52], [-0.0, 3.67, 23.08], [1.59, 4.6, 26.16], [0.0, 3.63, 27.69], [1.59, 4.52, 29.23], [1.59, 6.42, 7.6], [-0.0, 7.33, 9.16], [1.59, 6.42, 10.71], [-0.0, 7.33, 13.76], [1.59, 6.42, 15.32], [-0.0, 7.33, 16.87], [1.59, 6.42, 19.96], [-0.0, 7.33, 21.52], [1.59, 6.42, 23.08], [-0.03, 7.29, 26.21], [1.56, 6.4, 27.78], [-0.04, 7.33, 29.34], [-0.0, 9.17, 7.6], [1.59, 10.08, 9.16], [-0.0, 9.17, 10.71], [1.59, 10.08, 13.76], [-0.0, 9.16, 15.32], [1.59, 10.08, 16.87], [-0.0, 9.16, 19.96], [1.59, 10.08, 21.52], [-0.0, 9.16, 23.08], [1.54, 10.04, 26.15], [-0.06, 9.14, 27.72], [1.52, 10.09, 29.23], [1.59, 11.92, 7.6], [-0.0, 12.83, 9.16], [1.59, 11.92, 10.71], [-0.0, 12.83, 13.76], [1.59, 11.91, 15.32], [-0.0, 12.83, 16.87], [1.59, 11.91, 19.96], [-0.0, 12.83, 21.52], [1.59, 11.91, 23.08], [-0.03, 12.78, 26.08], [1.55, 11.9, 27.67], [-0.04, 12.86, 29.2], [-0.0, 14.66, 7.6], [1.59, 15.58, 9.16], [-0.0, 14.67, 10.71], [1.59, 15.58, 13.76], [-0.0, 14.66, 15.32], [1.59, 15.58, 16.87], [-0.0, 14.66, 19.96], [1.59, 15.58, 21.52], [-0.0, 14.66, 23.08], [1.58, 15.55, 26.03], [-0.01, 14.65, 27.59], [1.58, 15.57, 29.14], [1.59, 17.41, 7.6], [-0.0, 18.33, 9.16], [1.59, 17.41, 10.71], [-0.0, 18.33, 13.76], [1.59, 17.41, 15.32], [-0.0, 18.33, 16.87], [1.59, 17.41, 19.96], [-0.0, 18.33, 21.52], [1.59, 17.41, 23.08], [0.02, 18.34, 26.04], [1.61, 17.39, 27.58], [0.04, 18.29, 29.14], [0.14, 4.68, 52.88], [1.5, 6.76, 51.98], [-0.13, 7.98, 51.68], [1.73, 4.78, 51.69], [1.95, 2.79, 51.64], [0.14, 4.96, 50.44], [-0.16, 7.58, 49.7], [1.73, 3.42, 48.79], [0.11, 4.65, 48.49], [1.43, 7.85, 48.49], [1.67, 5.87, 48.19], [0.36, 1.7, 47.27], [0.1, 4.35, 46.51], [1.45, 6.61, 45.6], [-0.17, 7.84, 45.29], [1.69, 4.64, 45.29], [1.92, 2.66, 45.0], [0.1, 4.92, 44.08], [-0.17, 7.57, 43.31], [1.72, 3.42, 42.4], [0.1, 4.65, 42.1], [1.42, 7.86, 42.1], [1.65, 5.88, 41.8], [0.36, 1.73, 40.89], [0.1, 4.38, 40.12], [1.45, 6.65, 39.21], [-0.17, 7.88, 38.91], [1.68, 4.67, 38.9], [1.91, 2.69, 38.61], [0.09, 4.96, 37.69], [-0.17, 7.61, 36.92], [1.7, 3.41, 36.0], [0.07, 4.64, 35.73], [1.41, 7.85, 35.7], [1.63, 5.87, 35.43], [0.34, 1.65, 34.46], [0.04, 4.29, 33.8], [1.43, 6.53, 32.72], [0.28, 1.37, 32.45], [1.63, 4.56, 32.57], [1.83, 2.6, 32.18], [0.03, 4.76, 31.38], [-0.39, 11.09, 52.88], [0.97, 13.18, 51.98], [-0.66, 14.39, 51.68], [1.2, 11.2, 51.69], [1.42, 9.21, 51.64], [-0.39, 11.37, 50.44], [-0.68, 14.0, 49.7], [1.2, 9.83, 48.79], [-0.41, 11.06, 48.49], [0.9, 14.27, 48.49], [1.14, 12.28, 48.19], [-0.17, 8.12, 47.27], [-0.43, 10.76, 46.51], [0.93, 13.03, 45.6], [-0.7, 14.26, 45.29], [1.16, 11.05, 45.29], [1.39, 9.07, 45.0], [-0.43, 11.34, 44.08], [-0.7, 13.99, 43.31], [1.19, 9.84, 42.4], [-0.43, 11.07, 42.1], [0.89, 14.28, 42.1], [1.12, 12.3, 41.8], [-0.17, 8.15, 40.89], [-0.43, 10.8, 40.12], [0.92, 13.06, 39.21], [-0.7, 14.29, 38.91], [1.15, 11.08, 38.9], [1.38, 9.1, 38.61], [-0.44, 11.37, 37.69], [-0.7, 14.02, 36.92], [1.18, 9.84, 36.0], [-0.44, 11.07, 35.71], [0.88, 14.28, 35.72], [1.11, 12.3, 35.4], [-0.18, 8.12, 34.47], [-0.45, 10.73, 33.77], [0.89, 12.92, 32.49], [-0.19, 7.74, 32.49], [1.14, 10.93, 32.53], [1.36, 8.96, 32.15], [-0.45, 11.05, 31.33], [-0.92, 17.51, 52.88], [2.03, 0.35, 51.98], [0.4, 1.56, 51.68], [0.67, 17.61, 51.69], [0.89, 15.62, 51.64], [-0.92, 17.79, 50.44], [0.37, 1.17, 49.7], [0.68, 16.25, 48.79], [-0.94, 17.48, 48.49], [1.96, 1.44, 48.49], [0.61, 18.7, 48.19], [-0.7, 14.53, 47.27], [-0.96, 17.18, 46.51], [1.98, 0.2, 45.6], [0.36, 1.43, 45.29], [0.63, 17.47, 45.29], [0.86, 15.49, 45.0], [-0.96, 17.75, 44.08], [0.36, 1.16, 43.31], [0.66, 16.25, 42.4], [-0.96, 17.48, 42.1], [1.95, 1.44, 42.1], [0.59, 18.71, 41.8], [-0.7, 14.56, 40.89], [-0.96, 17.21, 40.12], [1.98, 0.23, 39.21], [0.36, 1.46, 38.91], [0.62, 17.5, 38.9], [0.85, 15.52, 38.61], [-0.96, 17.79, 37.69], [0.36, 1.19, 36.92], [0.64, 16.27, 36.01], [-0.99, 17.49, 35.72], [1.94, 1.43, 35.7], [0.57, 18.71, 35.39], [-0.71, 14.56, 34.5], [-1.02, 17.19, 33.78], [1.91, 0.12, 32.39], [-0.74, 14.16, 32.53], [0.56, 17.36, 32.53], [0.8, 15.38, 32.24], [-1.03, 17.41, 31.33]], "relaxed_positions_A": [[1.59, 0.92, 7.6], [-0.0, 1.83, 9.16], [1.59, 0.92, 10.71], [0.0, 1.83, 13.76], [1.59, 0.92, 15.32], [0.0, 1.83, 16.87], [1.59, 0.92, 19.96], [0.0, 1.83, 21.52], [1.59, 0.92, 23.08], [0.03, 1.85, 26.11], [1.62, 0.89, 27.64], [0.03, 1.76, 29.24], [-0.0, 3.67, 7.6], [1.59, 4.58, 9.16], [-0.0, 3.67, 10.71], [1.59, 4.58, 13.76], [0.0, 3.67, 15.32], [1.59, 4.58, 16.87], [0.0, 3.67, 19.96], [1.59, 4.58, 21.52], [0.0, 3.67, 23.08], [1.59, 4.61, 26.19], [0.01, 3.64, 27.71], [1.59, 4.5, 29.27], [1.59, 6.42, 7.6], [-0.0, 7.33, 9.16], [1.59, 6.42, 10.71], [0.0, 7.33, 13.76], [1.59, 6.42, 15.32], [0.0, 7.33, 16.87], [1.59, 6.42, 19.96], [0.0, 7.33, 21.52], [1.59, 6.42, 23.08], [-0.03, 7.29, 26.27], [1.56, 6.39, 27.83], [-0.04, 7.35, 29.4], [-0.0, 9.17, 7.6], [1.59, 10.08, 9.16], [-0.0, 9.17, 10.71], [1.59, 10.08, 13.76], [0.0, 9.16, 15.32], [1.59, 10.08, 16.87], [0.0, 9.16, 19.96], [1.59, 10.08, 21.52], [0.0, 9.16, 23.08], [1.54, 10.03, 26.17], [-0.05, 9.15, 27.76], [1.52, 10.12, 29.25], [1.59, 11.92, 7.6], [-0.0, 12.83, 9.16], [1.59, 11.92, 10.71], [0.0, 12.83, 13.76], [1.59, 11.91, 15.32], [0.0, 12.83, 16.87], [1.59, 11.91, 19.96], [0.0, 12.83, 21.52], [1.59, 11.91, 23.08], [-0.02, 12.78, 26.09], [1.56, 11.91, 27.67], [-0.03, 12.89, 29.19], [-0.0, 14.66, 7.6], [1.59, 15.58, 9.16], [-0.0, 14.67, 10.71], [1.59, 15.58, 13.76], [0.0, 14.66, 15.32], [1.59, 15.58, 16.87], [0.0, 14.66, 19.96], [1.59, 15.58, 21.52], [0.0, 14.66, 23.08], [1.6, 15.56, 26.02], [0.0, 14.66, 27.58], [1.6, 15.58, 29.12], [1.59, 17.41, 7.6], [-0.0, 18.33, 9.16], [1.59, 17.41, 10.71], [0.0, 18.33, 13.76], [1.59, 17.41, 15.32], [0.0, 18.33, 16.87], [1.59, 17.41, 19.96], [0.0, 18.33, 21.52], [1.59, 17.41, 23.08], [0.04, 18.35, 26.03], [1.63, 17.4, 27.56], [0.05, 18.28, 29.12], [0.14, 4.66, 52.91], [1.5, 6.75, 52.02], [-0.13, 7.97, 51.71], [1.73, 4.77, 51.72], [1.95, 2.78, 51.68], [0.14, 4.95, 50.47], [-0.16, 7.57, 49.73], [1.73, 3.41, 48.82], [0.11, 4.63, 48.52], [1.43, 7.84, 48.52], [1.67, 5.86, 48.22], [0.36, 1.69, 47.31], [0.1, 4.34, 46.54], [1.45, 6.6, 45.63], [-0.17, 7.83, 45.33], [1.69, 4.62, 45.32], [1.92, 2.64, 45.03], [0.1, 4.91, 44.11], [-0.17, 7.56, 43.34], [1.72, 3.41, 42.44], [0.1, 4.64, 42.13], [1.42, 7.85, 42.13], [1.65, 5.87, 41.83], [0.36, 1.72, 40.92], [0.1, 4.37, 40.15], [1.45, 6.64, 39.24], [-0.17, 7.86, 38.94], [1.68, 4.66, 38.93], [1.91, 2.68, 38.64], [0.09, 4.95, 37.72], [-0.17, 7.6, 36.95], [1.7, 3.4, 36.04], [0.07, 4.62, 35.75], [1.41, 7.84, 35.74], [1.63, 5.85, 35.46], [0.35, 1.64, 34.51], [0.04, 4.29, 33.81], [1.42, 6.55, 32.84], [0.27, 1.38, 32.52], [1.62, 4.58, 32.6], [1.82, 2.6, 32.21], [0.03, 4.8, 31.41], [-0.39, 11.08, 52.91], [0.97, 13.17, 52.02], [-0.65, 14.38, 51.71], [1.2, 11.19, 51.72], [1.42, 9.2, 51.68], [-0.39, 11.36, 50.47], [-0.68, 13.98, 49.73], [1.2, 9.82, 48.82], [-0.41, 11.05, 48.52], [0.9, 14.26, 48.52], [1.14, 12.27, 48.22], [-0.17, 8.1, 47.31], [-0.43, 10.75, 46.54], [0.93, 13.02, 45.63], [-0.7, 14.25, 45.33], [1.16, 11.04, 45.32], [1.39, 9.06, 45.03], [-0.43, 11.33, 44.11], [-0.7, 13.98, 43.34], [1.19, 9.83, 42.44], [-0.43, 11.06, 42.13], [0.89, 14.26, 42.13], [1.12, 12.28, 41.83], [-0.17, 8.14, 40.92], [-0.43, 10.79, 40.15], [0.92, 13.05, 39.24], [-0.7, 14.28, 38.94], [1.15, 11.07, 38.93], [1.38, 9.09, 38.64], [-0.44, 11.36, 37.72], [-0.7, 14.01, 36.95], [1.18, 9.83, 36.03], [-0.44, 11.05, 35.73], [0.88, 14.27, 35.76], [1.11, 12.29, 35.41], [-0.18, 8.1, 34.51], [-0.45, 10.73, 33.78], [0.88, 12.93, 32.5], [-0.2, 7.76, 32.51], [1.13, 10.94, 32.55], [1.36, 8.96, 32.16], [-0.45, 11.05, 31.35], [-0.92, 17.5, 52.91], [2.03, 0.34, 52.02], [0.4, 1.55, 51.71], [0.67, 17.6, 51.72], [0.89, 15.61, 51.68], [-0.92, 17.78, 50.47], [0.37, 1.15, 49.73], [0.68, 16.24, 48.82], [-0.94, 17.47, 48.52], [1.96, 1.43, 48.52], [0.61, 18.69, 48.22], [-0.7, 14.52, 47.31], [-0.96, 17.17, 46.54], [1.98, 0.19, 45.63], [0.36, 1.42, 45.33], [0.63, 17.45, 45.32], [0.86, 15.47, 45.03], [-0.96, 17.74, 44.11], [0.36, 1.15, 43.34], [0.66, 16.24, 42.44], [-0.96, 17.47, 42.13], [1.95, 1.43, 42.13], [0.59, 18.7, 41.83], [-0.7, 14.55, 40.92], [-0.96, 17.2, 40.15], [1.98, 0.22, 39.24], [0.36, 1.45, 38.94], [0.62, 17.49, 38.93], [0.85, 15.51, 38.64], [-0.96, 17.78, 37.72], [0.36, 1.18, 36.95], [0.63, 16.26, 36.06], [-0.99, 17.47, 35.74], [1.94, 1.42, 35.74], [0.57, 18.7, 35.41], [-0.71, 14.54, 34.56], [-1.04, 17.19, 33.79], [1.91, 0.13, 32.43], [-0.76, 14.17, 32.59], [0.55, 17.38, 32.56], [0.78, 15.38, 32.28], [-1.06, 17.45, 31.36]], "largest_force_eV_per_A": 0.055}, "notes_on_the_results": {"warnings": ["Alone, the slab of PtO₂ has states deep in its gap, as a face that isn't fully reconstructed does. Its bare levels, the dipole and the work may therefore be far from a real surface's, and so may the line-up where the crystals hardly bond.", "The joined cell has next to no gap in r²SCAN, so the offsets depend on how the states there are filled."]}, "run_times": ["structure search with the learned potential PET-MAD and D3 (210 atoms): 405 s on 16 vCPUs (AMD EPYC).", "r²SCAN+rVV10 potentials and edges of a bulk crystal in our DFT code, 2 runs (6 atoms): 5 s each on 16 vCPUs (AMD EPYC, Intel Xeon).", "HSE06 band edges of a bulk crystal in our DFT code, 2 runs (6 atoms): 6 s each on 16 vCPUs (AMD EPYC).", "r²SCAN+rVV10 relaxation of a slab in our DFT code, 3 runs (84 to 210 atoms): 68 to 1,434 s each on 16 vCPUs (AMD EPYC).", "r²SCAN+rVV10 single point of a slab in our DFT code (210 atoms): 255 s on 60 vCPUs (Intel Xeon).", "r²SCAN+rVV10 single point of a slab in our DFT code, 2 runs (84 to 126 atoms): 67 to 204 s each on 16 vCPUs (AMD EPYC, Intel Xeon)."]}